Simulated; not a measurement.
{"material": "Pbcn W₂C(101) on P-3m1 La₂O₃(01-11)", "family": "metals on semiconductors and insulators", "design": {"substrate": "La2O3", "film": "W2C", "fit": 1}, "method": "One abrupt interface between two stoichiometric slabs in vacuum, at 0 K, with the film strained to the substrate. Indices are on the axes of each space group's standard setting. Each crystal was relaxed beforehand in r²SCAN+rVV10 in VASP. The learned potential PET-MAD ranked its faces and endings, and with D3 chose the arrangement, and but for magnetic metals and some other magnets set the film's thinning and inner displacements and each slab's far face, which DFT holds as they are. r²SCAN+rVV10 in our DFT code (PAW, 480 eV, dipole correction) relaxed up to 6 Å on each side of the interface, and the same atoms of each slab alone, for up to three pairs of endings. The values are those of the pair with the highest work of separation less the cost of its two cuts, which is the potential's less what the bare slabs gain in DFT. Band edges are those of the unstrained bulk crystals in HSE06, plus any spin–orbit shift from r²SCAN in VASP, lined up by the atoms' potentials in each slab's middle, and followed to the interface along any field there.", "check_against_measurements": {"summary": "The barriers were compared with published measurements on 249 pairs, whatever face was measured and with a pair's two barriers related by its measured gap, and were 0.45 eV off for electrons and 0.53 for holes (root mean square), with the largest misses on wide gaps. Their differences between two substrates under one metal beat predicting none, though for electrons only narrowly without the gaps of over 5 eV, but those between two metals on one substrate didn't: they were 0.44 eV off against 0.38, though 70% of those measured at 0.2 eV or more had the right sign. The works were compared with those of 62 pairs, mostly from liquid drops on ceramics or glass and then raised by 28% (the median by which the solid metals' calculated surface energies exceed their liquids' measured surface tensions), and were 0.76 J/m² too high on average, most of all on nitrides, SiC and diamond, and their differences were worse than predicting none (1.04 against 0.54 J/m²). The dipole is unchecked. Where two metals' barriers were calculated to differ by 0.65 eV or more, the measured difference was typically a third of that, so a ranking of metals is the calculation's, and may not hold in real contacts. The 25 electron barriers that were calculated at 0.6 eV or less, with 1.5 eV or more for holes, were 0.5 eV too low on average. About a fifth of the library was added after this comparison: most of its magnets, ordered alloys and semimetals, every crystal of over 24 atoms, and those with Pr, Nd or a noble gas. Eleven electron barriers with those metals, seven of them Cr's, were then 0.77 eV off, or 0.43 without Cr on BN, which was 2.2 eV too low. Three more were stopped unfinished.", "properties": {"electron barrier": {"bar": "missed, with an error in a change of substrate of 0.63 eV, against a bar of 0.40 and 1.31 for predicting no change", "least_change_taken_as_resolved": "0.65 eV"}, "hole barrier": {"bar": "missed, with an error in a change of substrate of 0.80 eV, against a bar of 0.40 and 1.71 for predicting no change", "least_change_taken_as_resolved": "0.8 eV"}}, "failed": {"a barrier's change between two metals on one substrate": "an error of 0.44 eV, against a bar of 0.40 and 0.38 for predicting no change", "work of separation": "an error in a change of 1.04 J/m², against a bar of 0.45 and 0.54 for predicting no change"}}, "known_limit": "Against measurements of liquid metals on crystals with a gap, this method's works of separation did worse than predicting no change. They are those of ideal, clean faces, and can be many times the measured ones, above all on diamond, SiC and nitrides.", "warnings": ["Nothing tests how far the two crystals would react in time, or whether this interface could be grown. Other faces, endings or oxygen contents can give very different values."], "substrate": {"formula": "La2O3", "space_group": "P-3m1", "lattice_lengths_A": [3.924, 3.924, 6.077], "face": "(01-11)", "cells_in_the_ending": 1, "outer_planes_before_relaxing": "O, LaO at 0.8 Å, La at 1.2 Å, O at 1.9 Å", "on_the_relaxed_bare_face": "each element's outermost atom lies at a depth of 0.0 Å for O and 0.6 Å for La", "hse06_gap_eV": 5.27, "r2scan_rvv10_gap_without_spin_orbit_coupling_eV": 4.18, "spin_orbit_coupling_included": true, "bare_ionisation_energy_eV": 5.92, "bare_electron_affinity_eV": 0.65}, "film": {"formula": "W2C", "space_group": "Pbcn", "lattice_lengths_A": [4.705, 6.063, 5.194], "face": "(101)", "cells_in_the_ending": 1, "outer_planes_before_relaxing": "W₂, WC₂ at 0.4 Å, W at 0.6 Å, W₂ at 1.8 Å", "on_the_relaxed_bare_face": "each element's outermost atom lies at a depth of 0.0 Å for C and 0.3 Å for W", "note": "The lattice lengths are the unstrained crystal's, and the bare levels the strained film's.", "bare_work_function_eV": 4.58}, "fit": "2 cells of W₂C(101) on 3 of La₂O₃(01-11), with [11-1] along [10-1-1], in 82.0 Å² and 189 atoms; the film is strained by −0.7% and −2.9% in the plane and +1.9% along its normal", "values": {"electron_barrier_eV": 1.5, "hole_barrier_eV": 3.77, "work_of_separation_J_per_m2": 1.99, "shortest_distance_across_A": 1.97, "interface_dipole_eV": 2.43}, "standard_errors": {}, "definitions": {"electron_barrier_eV": "The substrate's conduction edge less the Fermi level.", "hole_barrier_eV": "The Fermi level less the substrate's valence edge.", "work_of_separation_J_per_m2": "The energy to part the interface into two relaxed slabs, with the film still strained.", "shortest_distance_across_A": "The shortest distance between an atom of the substrate and one of the film.", "interface_dipole_eV": "How far joining raises the film's levels against the substrate's, from where a common vacuum level puts them."}, "search": ["the learned potential PET-MAD, with D3's dispersion, relaxed 48 placings of 3 pairs of endings, and has a work of separation of 2.25 J/m² for this one", "La₂O₃ ends, before relaxing and in one cell of its face, in O, LaO at 0.8 Å, La at 1.2 Å, O at 1.9 Å", "W₂C ends, before relaxing and in one cell of its face, in W₂, WC₂ at 0.4 Å, W at 0.6 Å, W₂ at 1.8 Å"], "other_endings": ["in the same DFT with W₂C ending in WC₂, W₂ at 0.5 Å, W₂ at 1.7 Å, WC₂ at 2.1 Å (the cut goes through a plane of W₂C₂, and leaves it partly filled, with WC₂), which ranks 0.10 J/m² behind: electron barrier 1.70 eV, hole barrier 3.58 eV, dipole +2.22 eV and work of separation 1.97 J/m², with a bare work function of 4.56 eV for W₂C and W–O nearest across (its joined cell's furthest atom, of O, moved 0.96 Å)", "in the same DFT with W₂C ending in W, W₂ at 1.2 Å, WC₂ at 1.5 Å, W at 1.7 Å (the cut goes through a plane of W₂, and leaves it partly filled, with W), which ranks 0.17 J/m² behind: electron barrier 1.45 eV, hole barrier 3.83 eV, dipole +2.17 eV and work of separation 1.90 J/m², with a bare work function of 4.27 eV for W₂C and W–O nearest across (its joined cell's furthest atom, of O, moved 1.15 Å)"], "bonding": "shortest distance across 1.97 Å (W–O, the film's atom first); contacts within 1.17 times their covalent radii and 0.7 Å of both atoms' shortest: W–O 8.5 per nm² at 1.97–2.36 Å, C–La 6.1 per nm² at 2.50–3.10 Å, W–La 2.4 per nm² at 3.27–3.67 Å", "structure": {"cell_A": [[5.886, 6.963, 0.0], [-5.886, 6.963, 0.0], [0.0, 0.0, 46.08]], "symbols": "O La O La O O La O La O O La O La O O La O La O O La O La O O La O La O O La O La O O La O La O O La O La O O La O La O O La O La O O La O La O O La O La O O La O La O O La O La O O La O La O O La O La O O La O La O O La O La O O La O La O O La O La O W W C C W W W W C C W W W W C C W W W W C C W W W W C C W W W W C C W W W W C C W W W W C C W W W W C C W W W W C C W W W W C C W W W W C C W W W W C C W W W W C C W W", "substrate_atoms": 105, "positions_from_the_learned_potential_A": [[-0.0, 12.93, 6.98], [-3.93, 4.84, 7.56], [0.0, 9.79, 7.99], [1.96, 8.01, 8.12], [-0.0, 6.9, 8.77], [1.96, 11.31, 9.83], [-0.0, 10.14, 10.46], [1.96, 8.27, 10.67], [-3.92, 6.43, 11.05], [0.0, 12.28, 11.69], [0.0, 9.62, 12.78], [1.96, 8.49, 13.45], [-3.92, 6.63, 13.71], [0.0, 11.74, 13.97], [1.96, 10.62, 14.64], [1.96, 7.96, 15.75], [-3.92, 6.83, 16.42], [0.0, 11.94, 16.68], [1.96, 10.09, 16.94], [0.0, 8.96, 17.61], [-3.92, 6.3, 18.72], [0.0, 12.13, 19.38], [1.96, 10.28, 19.64], [-0.0, 8.43, 19.91], [1.96, 7.3, 20.57], [-0.01, 11.68, 21.77], [1.96, 10.53, 22.38], [-0.02, 8.6, 22.64], [0.04, 13.85, 22.83], [-3.94, 5.89, 23.84], [1.95, 9.98, 24.68], [-0.03, 8.93, 25.39], [-1.75, 7.2, 25.71], [-3.67, 5.04, 26.04], [0.3, 10.62, 26.98], [1.96, 5.97, 6.98], [3.92, 4.84, 7.56], [1.97, 2.83, 7.99], [-1.96, 8.01, 8.12], [-3.92, 6.9, 8.77], [-1.96, 11.31, 9.83], [1.96, 3.18, 10.46], [-1.96, 8.27, 10.67], [3.92, 6.43, 11.05], [1.96, 5.31, 11.69], [1.96, 2.65, 12.78], [-1.96, 8.49, 13.45], [3.92, 6.63, 13.71], [1.96, 4.78, 13.97], [-1.96, 10.62, 14.64], [-1.96, 7.96, 15.75], [3.92, 6.83, 16.42], [1.96, 4.98, 16.68], [-1.96, 10.09, 16.94], [-3.92, 8.96, 17.61], [3.92, 6.3, 18.72], [1.96, 5.17, 19.38], [-1.96, 10.28, 19.64], [-3.92, 8.43, 19.91], [-1.96, 7.3, 20.57], [2.0, 4.71, 21.75], [-1.96, 10.5, 22.32], [-3.66, 8.67, 22.52], [1.9, 6.84, 22.79], [3.95, 6.1, 23.83], [-1.97, 10.11, 24.67], [-3.82, 8.76, 25.24], [0.04, 0.32, 26.51], [3.55, 5.14, 25.93], [1.62, 3.81, 26.41], [-1.96, 5.97, 6.98], [-0.0, 4.84, 7.56], [-1.96, 2.83, 7.99], [-0.0, 1.05, 8.12], [3.92, 6.9, 8.77], [0.0, 4.35, 9.83], [-1.96, 3.18, 10.46], [-0.0, 1.31, 10.67], [0.0, 6.43, 11.05], [-1.96, 5.31, 11.69], [-1.96, 2.65, 12.78], [0.0, 1.53, 13.45], [0.0, 6.63, 13.71], [-1.96, 4.78, 13.97], [0.0, 3.65, 14.64], [-0.0, 0.99, 15.75], [0.0, 6.83, 16.42], [-1.96, 4.98, 16.68], [-0.0, 3.12, 16.94], [3.92, 8.96, 17.61], [-0.0, 6.3, 18.72], [-1.96, 5.17, 19.38], [0.0, 3.32, 19.64], [3.92, 8.43, 19.91], [0.0, 0.34, 20.57], [-1.99, 4.72, 21.74], [-0.02, 3.54, 22.3], [3.68, 8.74, 22.49], [-1.93, 6.82, 22.83], [0.0, 5.54, 23.57], [0.02, 2.14, 24.21], [3.84, 8.64, 25.18], [1.68, 7.01, 25.85], [-0.12, 5.26, 25.93], [-1.72, 3.63, 26.23], [1.4, 5.75, 38.93], [4.49, 5.95, 38.88], [3.01, 4.46, 39.1], [4.43, 7.95, 38.9], [-1.58, 9.93, 38.44], [1.56, 3.14, 38.31], [2.87, 7.86, 37.41], [-0.05, 7.79, 37.26], [1.46, 6.36, 37.01], [-0.07, 9.85, 37.01], [-0.08, 4.95, 36.76], [2.92, 4.88, 36.74], [1.43, 9.71, 35.55], [-1.52, 2.7, 35.5], [2.87, 8.24, 35.29], [-1.51, 11.74, 35.22], [4.38, 6.86, 34.99], [1.43, 6.79, 34.94], [2.89, 4.65, 33.77], [-0.06, 4.6, 33.74], [1.44, 3.19, 33.47], [-0.08, 6.67, 33.47], [-0.05, 8.74, 33.2], [2.89, 8.7, 33.17], [1.41, 6.54, 31.99], [4.35, 6.49, 31.98], [2.85, 5.09, 31.66], [4.37, 8.57, 31.71], [-1.53, 10.64, 31.45], [1.4, 3.64, 31.36], [2.91, 8.43, 30.21], [-0.05, 8.35, 30.14], [1.45, 6.96, 29.92], [-0.08, 3.51, 29.82], [-0.09, 5.58, 29.62], [2.88, 5.47, 29.54], [1.51, 3.36, 28.41], [-1.46, 10.3, 28.48], [2.94, 8.8, 27.96], [4.5, 5.35, 28.2], [4.5, 7.37, 28.1], [1.56, 7.35, 27.85], [-4.49, 5.75, 38.93], [-1.4, 5.95, 38.88], [-2.88, 4.46, 39.1], [-1.45, 7.95, 38.9], [-1.58, 2.96, 38.44], [1.56, 10.1, 38.31], [-3.01, 7.86, 37.41], [-0.05, 0.83, 37.26], [-4.43, 6.36, 37.01], [-0.07, 2.88, 37.01], [-0.08, 11.92, 36.76], [-2.97, 4.88, 36.74], [1.43, 2.75, 35.55], [-1.52, 9.66, 35.5], [-3.02, 8.24, 35.29], [-1.51, 4.78, 35.22], [-1.5, 6.86, 34.99], [-4.46, 6.79, 34.94], [-2.99, 4.65, 33.77], [-0.06, 11.57, 33.74], [1.44, 10.16, 33.47], [-0.08, 13.64, 33.47], [-0.05, 1.78, 33.2], [-2.99, 8.7, 33.17], [-4.44, 6.56, 32.04], [-1.5, 6.49, 31.93], [-3.01, 5.09, 31.66], [-1.5, 8.56, 31.69], [-1.5, 3.69, 31.41], [1.45, 10.58, 31.39], [-2.97, 8.48, 30.2], [-0.07, 1.47, 30.2], [-4.43, 7.01, 30.0], [-0.06, 10.45, 29.98], [-0.07, 12.54, 29.79], [-3.05, 5.47, 29.55], [1.45, 10.18, 28.57], [-1.6, 3.37, 28.36], [-2.96, 8.9, 27.96], [-1.56, 5.4, 28.11], [-1.57, 7.39, 27.93], [-4.55, 7.52, 28.04]], "relaxed_positions_A": [[-0.0, 12.93, 6.98], [-3.93, 4.84, 7.56], [0.0, 9.79, 7.99], [1.96, 8.01, 8.12], [-0.0, 6.9, 8.77], [1.96, 11.31, 9.83], [-0.0, 10.14, 10.46], [1.96, 8.27, 10.67], [-3.92, 6.43, 11.05], [0.0, 12.28, 11.69], [0.0, 9.62, 12.78], [1.96, 8.49, 13.45], [-3.92, 6.63, 13.71], [0.0, 11.74, 13.97], [1.96, 10.62, 14.64], [1.96, 7.96, 15.75], [-3.92, 6.83, 16.42], [0.0, 11.94, 16.68], [1.96, 10.09, 16.94], [0.0, 8.96, 17.61], [-3.92, 6.3, 18.72], [0.0, 12.13, 19.38], [1.96, 10.28, 19.64], [0.0, 8.43, 19.91], [1.96, 7.3, 20.57], [-0.01, 11.64, 21.71], [1.97, 10.51, 22.39], [-0.02, 8.56, 22.61], [0.05, 13.82, 22.87], [-3.91, 5.74, 23.68], [1.93, 9.91, 24.67], [-0.04, 8.89, 25.46], [-1.85, 7.14, 25.69], [-3.75, 5.03, 25.99], [0.22, 10.61, 27.04], [1.96, 5.97, 6.98], [3.92, 4.84, 7.56], [1.97, 2.83, 7.99], [-1.96, 8.01, 8.12], [-3.92, 6.9, 8.77], [-1.96, 11.31, 9.83], [1.96, 3.18, 10.46], [-1.96, 8.27, 10.67], [3.92, 6.43, 11.05], [1.96, 5.31, 11.69], [1.96, 2.65, 12.78], [-1.96, 8.49, 13.45], [3.92, 6.63, 13.71], [1.96, 4.78, 13.97], [-1.96, 10.62, 14.64], [-1.96, 7.96, 15.75], [3.92, 6.83, 16.42], [1.96, 4.98, 16.68], [-1.96, 10.09, 16.94], [-3.92, 8.96, 17.61], [3.92, 6.3, 18.72], [1.96, 5.17, 19.38], [-1.96, 10.28, 19.64], [-3.92, 8.43, 19.91], [-1.96, 7.3, 20.57], [1.98, 4.68, 21.73], [-1.95, 10.51, 22.36], [-3.69, 8.66, 22.52], [1.9, 6.83, 22.83], [3.95, 5.98, 23.77], [-1.93, 10.1, 24.66], [-3.81, 8.75, 25.25], [0.75, -0.01, 26.27], [3.5, 5.12, 25.95], [1.64, 3.78, 26.41], [-1.96, 5.97, 6.98], [-0.0, 4.84, 7.56], [-1.96, 2.83, 7.99], [-0.0, 1.05, 8.12], [3.92, 6.9, 8.77], [0.0, 4.35, 9.83], [-1.96, 3.18, 10.46], [-0.0, 1.31, 10.67], [0.0, 6.43, 11.05], [-1.96, 5.31, 11.69], [-1.96, 2.65, 12.78], [0.0, 1.53, 13.45], [0.0, 6.63, 13.71], [-1.96, 4.78, 13.97], [0.0, 3.65, 14.64], [0.0, 0.99, 15.75], [0.0, 6.83, 16.42], [-1.96, 4.98, 16.68], [0.0, 3.12, 16.94], [3.92, 8.96, 17.61], [0.0, 6.3, 18.72], [-1.96, 5.17, 19.38], [0.0, 3.32, 19.64], [3.92, 8.43, 19.91], [0.0, 0.34, 20.57], [-1.96, 4.68, 21.7], [-0.02, 3.5, 22.36], [3.69, 8.71, 22.41], [-1.91, 6.78, 22.85], [0.0, 5.52, 23.61], [-0.04, 2.07, 24.25], [3.82, 8.63, 25.34], [1.7, 6.98, 25.83], [-0.11, 5.28, 26.04], [-1.78, 3.67, 26.27], [1.33, 5.71, 38.97], [4.43, 5.91, 38.93], [2.95, 4.42, 39.15], [4.37, 7.91, 38.95], [-1.65, 9.89, 38.49], [1.5, 3.1, 38.36], [2.81, 7.82, 37.46], [-0.12, 7.75, 37.3], [1.4, 6.32, 37.05], [-0.13, 9.81, 37.06], [-0.15, 4.91, 36.81], [2.85, 4.84, 36.78], [1.37, 9.67, 35.59], [-1.58, 2.66, 35.55], [2.81, 8.2, 35.34], [-1.57, 11.7, 35.27], [4.32, 6.81, 35.04], [1.37, 6.75, 34.99], [2.83, 4.61, 33.82], [-0.12, 4.56, 33.79], [1.38, 3.15, 33.52], [-0.14, 6.63, 33.52], [-0.12, 8.7, 33.25], [2.83, 8.65, 33.22], [1.37, 6.5, 32.04], [4.32, 6.44, 32.03], [2.81, 5.05, 31.72], [4.31, 8.52, 31.75], [-1.58, 10.57, 31.51], [1.36, 3.59, 31.44], [2.84, 8.4, 30.24], [-0.14, 8.31, 30.18], [1.39, 6.93, 29.98], [-0.14, 3.48, 29.89], [-0.16, 5.52, 29.74], [2.8, 5.4, 29.62], [1.42, 3.31, 28.47], [-1.56, 10.32, 28.55], [2.84, 8.81, 27.99], [4.43, 5.37, 28.26], [4.35, 7.36, 28.31], [1.43, 7.36, 27.97], [-4.55, 5.71, 38.97], [-1.46, 5.91, 38.93], [-2.94, 4.42, 39.15], [-1.52, 7.91, 38.95], [-1.65, 2.92, 38.49], [1.5, 10.06, 38.36], [-3.08, 7.82, 37.46], [-0.12, 0.79, 37.3], [-4.49, 6.32, 37.05], [-0.13, 2.84, 37.06], [-0.15, 11.88, 36.81], [-3.03, 4.84, 36.78], [1.37, 2.71, 35.59], [-1.58, 9.62, 35.55], [-3.08, 8.2, 35.34], [-1.57, 4.73, 35.27], [-1.57, 6.81, 35.04], [-4.52, 6.75, 34.99], [-3.06, 4.61, 33.82], [-0.12, 11.53, 33.79], [1.38, 10.11, 33.52], [-0.14, 13.6, 33.52], [-0.12, 1.74, 33.25], [-3.06, 8.65, 33.22], [-4.49, 6.52, 32.1], [-1.57, 6.44, 32.02], [-3.06, 5.04, 31.7], [-1.56, 8.5, 31.73], [-1.54, 3.65, 31.49], [1.4, 10.52, 31.45], [-3.03, 8.44, 30.21], [-0.11, 1.46, 30.26], [-4.5, 6.98, 30.08], [-0.13, 10.41, 30.02], [-0.15, 12.49, 29.88], [-3.14, 5.45, 29.59], [1.41, 10.21, 28.65], [-1.63, 3.36, 28.39], [-3.03, 8.85, 27.98], [-1.59, 5.4, 28.19], [-1.59, 7.38, 28.01], [-4.64, 7.49, 28.1]], "largest_force_eV_per_A": 0.077}, "run_times": ["structure search with the learned potential PET-MAD and D3 (189 atoms): 311 s on 16 vCPUs (Intel Xeon).", "r²SCAN+rVV10 potentials and edges of a bulk crystal in our DFT code (5 atoms): 6 s on 16 vCPUs (AMD EPYC).", "HSE06 band edges of a bulk crystal in our DFT code (5 atoms): 7 s on 16 vCPUs (AMD EPYC).", "r²SCAN+rVV10 relaxation of a slab in our DFT code, 7 runs (84 to 189 atoms): 93 to 1,549 s each on 16 vCPUs (Intel Xeon).", "r²SCAN+rVV10 single point of a slab in our DFT code, 3 runs (189 atoms): 195 to 353 s each on 60 vCPUs (AMD EPYC, Intel Xeon).", "r²SCAN+rVV10 single point of a slab in our DFT code, 4 runs (84 to 105 atoms): 55 to 128 s each on 16 vCPUs (AMD EPYC, Intel Xeon)."]}